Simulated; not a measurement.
{"property": "local vibrational modes of a defect", "host": "polar orthorhombic HfO₂", "formula": "HfO2", "defect": "an interstitial O paired with an interstitial O", "symbol": "O_i–O_i", "charge": "-4", "space_group_of_the_host": "Pca2_1", "series": ["Local modes of an interstitial O paired with another defect, in polar orthorhombic HfO₂", "Local modes of O_i–O_i in polar orthorhombic HfO₂, by charge", "Local modes of O_i–O_i(-4) across hosts"], "method": "Every value is calculated by DFT, and not measured, in the plane-wave PAW program VASP 6.6.1, and is in the meta-GGA r²SCAN unless it's under another method's name. The cell has 96 sites, on the lattice of r²SCAN in our DFT code, with one mean-value k-point, a cutoff of 500 eV and the PAW files Hf_sv_GW and O_GW_new. Its charge has a uniform background, and its forces no correction for that. Each run began with a rough one in PBEsol, from neutral atoms, whose mismatch in charge can set off a BRMIX warning there. The form and spin that it starts from were the lowest at this charge in HSE06, in a search of many sites, shapes and spins in our DFT code, on an earlier build, in which this charge is stable for some Fermi levels. That leaves out states whose carrier spreads into the host's bands. Such a search misses a lower form in about 4% of cases. r²SCAN relaxed that start, and moved each light atom (O#1 and O#2) by ±0.02 Å along three axes. The other force constants began as the perfect supercell's in r²SCAN, with guessed springs for new bonds. Those that a local mode needs were then calculated, by further moves along it, until at least 95% of it lay along calculated moves. That analysis is by our own code. To compare methods, the screened hybrid HSE06 and the GGAs PBEsol and RPBE were each set to relax the defect in that cell, and to move it there along the highest of those modes, up to three (only the highest of a degenerate set), allowing for a small change in their shape. All keep that one lattice. Each method's own would change its values. There is no dispersion term, spin–orbit coupling, temperature or zero-point expansion of the lattice.", "lab_check": "For modes of heavier atoms, r²SCAN passed a check against 45 measured lines in semiconductors, with none in an oxide. It found no mode for one. Its harmonic values of the rest were 2.0% off on average and 9% at worst, and its changes between defects in one host were 8% off, with the right sign in 269 of the 270 that were over 3%. HSE06 was about 2% off, and PBEsol and RPBE 3 to 4% too low. Over both H and heavier atoms, 45 isotope shifts were 4.6% off. Most of the measured lines were read in abstracts, reviews and tables, and no mode in a gap of the host's bands was among them.", "known_error": "In 95 defects in oxides, nitrides and other crystals with wide gaps, a cell of about twice this size changed local modes by 0.5% on average and 2.6% at most, but for one that relaxed otherwise. A 2×2×2 k-mesh changed those of about 120 defects by 0.2% on average and 3% at most. Harder PAW files at 950 eV changed 115 defects' modes by 0.5% on average and 7% at most. Moving every atom changed three defects' by at most 0.2%. A mode near a band's edge can count as local in one cell and not in another, and one can be missed if it's weakly localised, above all in a gap, or if it lies mostly on a displaced neighbour. Under 1,000 cm⁻¹ HSE06's values, which come from its forces, are now and then rough. ", "definitions": "A local mode here lies outside the perfect crystal's phonon bands (over 1% above their top, or in a gap and 2.5% clear of them), and has at least 30% of its kinetic energy on the light atoms and their neighbours. The defect's other atoms may have modes of their own, which are given apart, and only where they were calculated and lie over 2% above the bands. The point group is that of the atoms within about 3 Å of the defect, to 0.05 Å. Modes that it makes degenerate are given as one, at their mean, since the cell's shape and its k-points can split them, and can lower the point group too. Wavenumbers are harmonic unless they're called anharmonic, and are for each element's commonest isotope. Whether a mode shows in infrared absorption or Raman scattering isn't calculated. A light atom's force constants and own wavenumbers are with every other atom held, along its three principal axes, and aren't lines of a spectrum. Its quartiles are those of the wavenumbers among which its kinetic energy along that axis is shared once all atoms move. Inside the host's bands these are rough, since they rest mostly on the perfect crystal's force constants, and are no sharp lines. A small v is a vacancy.", "notes": ["RPBE has no values, as by our test it relaxed to another structure, or put the unpaired electrons elsewhere."], "structure_in_r²SCAN": {"shape": "One O lies between the sites, with 3 Hf at 2.03 to 2.28 Å and 4 O at 2.44 to 2.57 Å. One O lies between the sites, with 3 Hf at 2.04 to 2.09 Å and 5 O at 2.33 to 2.64 Å. One O lies between the sites, with 3 Hf at 2.03 to 2.12 Å and 5 O at 2.31 to 2.58 Å. A 3-fold site of O is empty, 1.03 Å from the O, 1.73 Å from the O and 3.82 Å from the O. Of the host's other atoms, these have drawn together: Hf–O from 3.25 to 2.25 Å, Hf–O from 3.25 to 2.18 Å and O–Hf from 3.42 to 2.49 Å.", "point_group": "C1", "atoms_Å": {"O#1": "0.000 0.000 0.000", "O#2": "-2.507 1.220 -0.170", "Hf#3": "-1.883 -0.663 -0.612", "Hf#4": "0.375 1.791 -0.897", "Hf#5": "-2.432 1.757 1.815", "Hf#6": "0.227 -0.804 1.880", "Hf#7": "-4.521 1.722 -0.625", "O#8": "-3.260 0.186 -2.089", "O#9": "-0.704 0.521 -2.157", "O#10": "-4.359 0.923 1.373", "O#11": "-3.511 3.342 0.562", "O#12": "-0.761 2.858 0.472", "O#13": "0.995 1.064 2.058", "O#14": "-0.922 -2.317 0.475", "O#15": "-1.727 -0.160 1.864", "O#16": "-1.486 0.145 -4.375"}, "largest_force_left_eV/Å": 0.009}, "electrons_in_r²SCAN": {"net_spin_μB": 0, "least_gap_within_one_spin_at_the_k_point_eV": 4.58, "energies_of_other_net_spins_above_it_unrelaxed_eV": {"2 μB": 4.69}}, "top_of_the_host's_phonon_bands_in_r²SCAN": "786 cm⁻¹, from the force constants of a perfect cell of 144 sites. Those lack the long-range field of the longest longitudinal optical waves, which may lie higher, or in a gap. Without that field a gap among the optical bands can also close, and a mode in it then isn't listed.", "local_modes": [{"r²SCAN_wavenumber_cm⁻¹": 823, "degeneracy": 1, "lies": "5% above the host's phonon bands, but so near them that the longest longitudinal optical waves, which the cell lacks, may reach it", "shares_of_its_kinetic_energy": {"O#16": 0.25, "O#1": 0.2, "O#9": 0.16, "O#13": 0.04, "O#15": 0.04, "O#2": 0.03, "O#8": 0.03}, "moves_for_a_longest_of_1": {"O#1": "0.04 -0.51 0.74", "O#2": "-0.02 -0.21 -0.29", "O#8": "0.27 0.13 0.11", "O#9": "-0.32 -0.19 -0.70", "O#10": "-0.13 -0.14 0.03", "O#11": "-0.04 0.07 0.00", "O#12": "0.01 0.06 0.07", "O#13": "-0.26 -0.33 -0.07", "O#14": "0.06 0.12 0.01", "O#15": "0.31 -0.26 -0.02", "O#16": "0.11 0.56 0.82"}, "changes_of_bonds_with_those_moves": {"O#1–Hf#4": 0.79, "O#1–Hf#6": -0.9, "O#1–O#9": 1.52, "O#1–O#13": -0.71, "O#1–O#14": -0.71, "O#1–O#15": -0.75, "O#2–Hf#3": -0.26, "O#2–Hf#5": 0.35, "O#2–O#8": -0.58, "O#2–O#10": 0.28, "O#2–O#11": 0.34, "O#2–O#12": 0.3}, "isotopes_in_r²SCAN": [{"change": "¹⁸O in place of ¹⁶O at O#1 and O#2", "wavenumber_cm⁻¹": 816, "shift_cm⁻¹": -7.1}], "by_method_cm⁻¹": {"r²SCAN": 823, "HSE06": 822, "PBEsol": 799}, "methods'_range_as_%_of_their_mean": 2.9}], "modes_above_the_bands_on_the_defect's_other_atoms": [{"r²SCAN_wavenumber_cm⁻¹": 814, "atom_with_the_largest_share": "O (25%), 4.2 Å from the nearest light atom, with Hf at 1.98 Å, Hf at 2.04 Å, Hf at 2.10 Å, O at 2.40 Å and O at 2.46 Å"}], "light_atoms_in_r²SCAN": [{"atom": "O#1", "neighbours_Å": {"Hf#4": 2.038, "Hf#6": 2.057, "Hf#3": 2.088, "O#9": 2.328, "O#13": 2.521, "O#14": 2.538, "O#15": 2.546}, "principal_axes": [{"axis": "0.04 -0.58 0.82", "force_constant_eV/Å²": 29.8, "own_wavenumber_cm⁻¹": 712, "quartiles_cm⁻¹": [640, 760, 800]}, {"axis": "0.81 0.50 0.32", "force_constant_eV/Å²": 16.5, "own_wavenumber_cm⁻¹": 530, "quartiles_cm⁻¹": [390, 550, 630]}, {"axis": "-0.59 0.65 0.48", "force_constant_eV/Å²": 7.84, "own_wavenumber_cm⁻¹": 365, "quartiles_cm⁻¹": [260, 330, 420]}]}, {"atom": "O#2", "neighbours_Å": {"Hf#3": 2.032, "Hf#5": 2.057, "Hf#7": 2.124, "O#8": 2.306, "O#10": 2.429, "O#11": 2.459, "O#12": 2.479}, "principal_axes": [{"axis": "-0.14 0.64 0.75", "force_constant_eV/Å²": 28.3, "own_wavenumber_cm⁻¹": 693, "quartiles_cm⁻¹": [570, 760, 790]}, {"axis": "-0.74 0.43 -0.51", "force_constant_eV/Å²": 18.0, "own_wavenumber_cm⁻¹": 553, "quartiles_cm⁻¹": [430, 570, 660]}, {"axis": "0.66 0.63 -0.42", "force_constant_eV/Å²": 10.3, "own_wavenumber_cm⁻¹": 418, "quartiles_cm⁻¹": [310, 360, 490]}]}], "bonds_by_method_Å": {"mean from O#1 to Hf#4, Hf#6 and Hf#3": {"r²SCAN": 2.061, "HSE06": 2.059, "PBEsol": 2.061}, "mean from O#2 to Hf#3 and Hf#5": {"r²SCAN": 2.045, "HSE06": 2.044, "PBEsol": 2.046}}, "host_crystal": {"primitive_cell_Å": ["0.0000 5.0301 0.0000", "0.0000 0.0000 5.0588", "5.2461 0.0000 0.0000"], "supercell_matrices": {"96 sites": [[0, 0, 2], [1, 2, 0], [-2, 0, 1]]}}, "run_times": ["r²SCAN relaxation, force constants and local modes, in VASP, in the small cell (98 atoms): 9,405 s on 32 vCPUs (Intel Xeon).", "HSE06 relaxation and displacements, in VASP, in the small cell (98 atoms): 14,201 s on 32 vCPUs (AMD EPYC).", "PBEsol relaxation and displacements, in VASP, in the small cell (98 atoms): 1,167 s on 16 vCPUs (AMD EPYC).", "RPBE relaxation and displacements, in VASP, in the small cell (98 atoms): 2,525 s on 16 vCPUs (AMD EPYC).", "r²SCAN single point at another spin, in VASP, in the small cell (98 atoms): 419 s on 32 vCPUs (AMD EPYC)."]}